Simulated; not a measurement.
{"material": "Fm-3m DyH₂(110) on F-43m YNiBi(110)", "family": "metals on semiconductors and insulators", "design": {"substrate": "YNiBi", "film": "DyH2", "fit": 1}, "method": "One abrupt interface between two stoichiometric slabs in vacuum, at 0 K, with the film strained to the substrate. Indices are on the axes of each space group's standard setting. Each crystal was relaxed beforehand in r²SCAN+rVV10 in VASP. The learned potential PET-MAD ranked its faces and endings, and with D3 chose the arrangement, and but for magnetic metals and some other magnets set the film's thinning and inner displacements and each slab's far face, which DFT holds as they are. r²SCAN+rVV10 in our DFT code (PAW, 480 eV, dipole correction) relaxed up to 6 Å on each side of the interface, and the same atoms of each slab alone, for up to three pairs of endings. The values are those of the pair with the highest work of separation less the cost of its two cuts, which is the potential's less what the bare slabs gain in DFT. Band edges are those of the unstrained bulk crystals in HSE06, plus any spin–orbit shift from r²SCAN in VASP, lined up by the atoms' potentials in each slab's middle, and followed to the interface along any field there.", "check_against_measurements": {"summary": "The barriers were compared with published measurements on 249 pairs, whatever face was measured and with a pair's two barriers related by its measured gap, and were 0.45 eV off for electrons and 0.53 for holes (root mean square), with the largest misses on wide gaps. Their differences between two substrates under one metal beat predicting none, though for electrons only narrowly without the gaps of over 5 eV, but those between two metals on one substrate didn't: they were 0.44 eV off against 0.38, though 70% of those measured at 0.2 eV or more had the right sign. The works were compared with those of 62 pairs, mostly from liquid drops on ceramics or glass and then raised by 28% (the median by which the solid metals' calculated surface energies exceed their liquids' measured surface tensions), and were 0.76 J/m² too high on average, most of all on nitrides, SiC and diamond, and their differences were worse than predicting none (1.04 against 0.54 J/m²). The dipole is unchecked. Where two metals' barriers were calculated to differ by 0.65 eV or more, the measured difference was typically a third of that, so a ranking of metals is the calculation's, and may not hold in real contacts. The 25 electron barriers that were calculated at 0.6 eV or less, with 1.5 eV or more for holes, were 0.5 eV too low on average. About a fifth of the library was added after this comparison: most of its magnets, ordered alloys and semimetals, every crystal of over 24 atoms, and those with Pr, Nd or a noble gas. Eleven electron barriers with those metals, seven of them Cr's, were then 0.77 eV off, or 0.43 without Cr on BN, which was 2.2 eV too low. Three more were stopped unfinished.", "properties": {"electron barrier": {"bar": "missed, with an error in a change of substrate of 0.63 eV, against a bar of 0.40 and 1.31 for predicting no change", "least_change_taken_as_resolved": "0.65 eV"}, "hole barrier": {"bar": "missed, with an error in a change of substrate of 0.80 eV, against a bar of 0.40 and 1.71 for predicting no change", "least_change_taken_as_resolved": "0.8 eV"}}, "failed": {"a barrier's change between two metals on one substrate": "an error of 0.44 eV, against a bar of 0.40 and 0.38 for predicting no change", "work of separation": "an error in a change of 1.04 J/m², against a bar of 0.45 and 0.54 for predicting no change"}}, "known_limit": "Against measurements of liquid metals on crystals with a gap, this method's works of separation did worse than predicting no change. They are those of ideal, clean faces, and can be many times the measured ones, above all on diamond, SiC and nitrides. Where our DFT code holds a lanthanide's 4f shell in the core, it uses pslibrary's PAW files with an added f projector. That projector was set by agreement with VASP, so a repeat in VASP isn't wholly independent. Our DFT code often warns that a k-mesh, which is shifted off Γ, lacks the crystal's symmetry. For 107 bulk crystals with that warning, the HSE06 gaps were within 0.1 eV of VASP's. Its effect on the slabs is untested.", "warnings": ["Spin–orbit coupling may close or invert YNiBi's gap, which these edges don't allow for, so they may be out by a few tenths of an eV.", "The 4f electrons of Dy are held in the core, as for a trivalent atom, by pslibrary's PAW files with an added f projector that was set by agreement with VASP.", "Nothing tests how far the two crystals would react in time, or whether this interface could be grown. Other faces, endings or oxygen contents can give very different values."], "substrate": {"formula": "YNiBi", "space_group": "F-43m", "lattice_lengths_A": [6.427, 6.427, 6.427], "face": "(110)", "cells_in_the_ending": 1, "outer_planes_before_relaxing": "YNiBi, YNiBi at 2.3 Å", "on_the_relaxed_bare_face": "each element's outermost atom lies at a depth of 0.0 Å for Bi, 0.2 Å for Y and 0.4 Å for Ni", "hse06_gap_eV": 0.22, "r2scan_rvv10_gap_without_spin_orbit_coupling_eV": 0.3, "spin_orbit_coupling_included": true, "bare_ionisation_energy_eV": 3.67, "bare_electron_affinity_eV": 3.45}, "film": {"formula": "DyH2", "space_group": "Fm-3m", "lattice_lengths_A": [5.168, 5.168, 5.168], "face": "(110)", "cells_in_the_ending": 1, "outer_planes_before_relaxing": "DyH₂, DyH₂ at 1.8 Å", "on_the_relaxed_bare_face": "each element's outermost atom lies at a depth of 0.0 Å for H and 0.3 Å for Dy", "note": "The lattice lengths are the unstrained crystal's, and the bare levels the strained film's.", "bare_work_function_eV": 1.82}, "fit": "3 cells of DyH₂(110) on 2 of YNiBi(110), with [1-1-2] along [001], in 58.4 Å² and 123 atoms; the film is strained by +1.5% and +1.5% in the plane and −0.6% along its normal", "values": {"electron_barrier_eV": 0.09, "hole_barrier_eV": 0.13, "work_of_separation_J_per_m2": 1.4, "shortest_distance_across_A": 1.62, "interface_dipole_eV": -1.72}, "standard_errors": {}, "definitions": {"electron_barrier_eV": "The substrate's conduction edge less the Fermi level.", "hole_barrier_eV": "The Fermi level less the substrate's valence edge.", "work_of_separation_J_per_m2": "The energy to part the interface into two relaxed slabs, with the film still strained.", "shortest_distance_across_A": "The shortest distance between an atom of the substrate and one of the film.", "interface_dipole_eV": "How far joining raises the film's levels against the substrate's, from where a common vacuum level puts them."}, "search": ["the learned potential PET-MAD, with D3's dispersion, relaxed 32 placings, and has a work of separation of 1.65 J/m² for this one", "YNiBi ends, before relaxing and in one cell of its face, in YNiBi, YNiBi at 2.3 Å", "DyH₂ ends, before relaxing and in one cell of its face, in DyH₂, DyH₂ at 1.8 Å", "the potential has no spin, and was given Y in place of Dy"], "other_endings": [], "bonding": "shortest distance across 1.62 Å (H–Ni, the film's atom first); contacts within 1.17 times their covalent radii and 0.7 Å of both atoms' shortest: H–Ni 3.4 per nm² at 1.62–1.64 Å, H–Y 3.4 per nm² at 2.35–2.44 Å, Dy–Bi 3.4 per nm² at 2.99–3.10 Å", "structure": {"cell_A": [[0.0, 6.427, 0.0], [-9.09, 0.0, 0.0], [0.0, 0.0, 48.0]], "symbols": "Y Ni Bi Y Ni Bi Y Ni Bi Y Ni Bi Y Ni Bi Y Ni Bi Y Ni Bi Y Ni Bi Y Ni Bi Y Ni Bi Y Ni Bi Y Ni Bi Y Ni Bi Y Ni Bi Y Ni Bi Y Ni Bi Y Ni Bi Y Ni Bi Y Ni Bi Y Ni Bi Dy H H Dy H H Dy H H Dy H H Dy H H Dy H H Dy H H Dy H H Dy H H Dy H H Dy H H Dy H H Dy H H Dy H H Dy H H Dy H H Dy H H Dy H H Dy H H Dy H H Dy H H", "substrate_atoms": 60, "positions_from_the_learned_potential_A": [[-2.28, 3.21, 7.06], [-4.55, 1.53, 7.21], [-2.27, 0.04, 6.89], [-4.55, 6.43, 9.27], [-2.27, 4.82, 9.26], [-4.55, 3.23, 9.29], [-2.27, 3.21, 11.57], [-4.54, 1.61, 11.57], [-2.27, 0.0, 11.57], [-4.54, 0.0, 13.84], [-2.27, 4.82, 13.84], [-4.54, 3.21, 13.84], [-2.27, 3.21, 16.12], [-4.54, 1.61, 16.12], [-2.27, 0.0, 16.12], [-4.54, 0.0, 18.39], [-2.27, 4.82, 18.39], [-4.54, 3.21, 18.39], [-2.27, 3.21, 20.66], [-4.54, 1.61, 20.66], [-2.27, 0.0, 20.66], [-4.55, 0.0, 22.92], [-2.27, 4.81, 22.96], [-4.54, 3.23, 22.94], [-2.28, 3.27, 25.3], [-4.55, 1.61, 25.17], [-2.26, 0.03, 25.21], [-4.63, 6.28, 27.34], [-2.24, 4.54, 27.96], [-4.59, 3.04, 27.53], [-6.82, 3.21, 7.06], [-0.0, 1.53, 7.21], [-6.82, 0.04, 6.89], [-0.0, 6.43, 9.27], [-6.82, 4.82, 9.26], [-0.0, 3.23, 9.29], [-6.82, 3.21, 11.57], [0.0, 1.61, 11.57], [-6.82, 0.0, 11.57], [0.0, 0.0, 13.84], [-6.82, 4.82, 13.84], [0.0, 3.21, 13.84], [-6.82, 3.21, 16.12], [0.0, 1.61, 16.12], [-6.82, 0.0, 16.12], [0.0, 0.0, 18.39], [-6.82, 4.82, 18.39], [0.0, 3.21, 18.39], [-6.82, 3.21, 20.66], [0.0, 1.61, 20.66], [-6.82, 0.0, 20.66], [-0.0, 6.41, 22.9], [-6.82, 4.82, 22.93], [-0.01, 3.21, 22.95], [-6.78, 3.32, 25.26], [-0.0, 1.57, 25.18], [-6.86, 0.06, 25.15], [-0.08, 6.2, 27.56], [-6.76, 4.67, 28.44], [-8.96, 3.07, 27.4], [-4.04, 4.74, 40.8], [-4.85, 0.39, 41.11], [-3.23, 2.67, 41.11], [-4.04, 1.53, 39.22], [-1.79, 1.51, 39.16], [-3.27, 5.84, 39.16], [-4.05, 4.75, 37.33], [-4.8, 0.47, 37.34], [-3.29, 2.6, 37.34], [-4.05, 1.54, 35.52], [-1.78, 1.53, 35.52], [-3.29, 5.83, 35.52], [-4.04, 4.74, 33.71], [-4.81, 0.45, 33.71], [-3.28, 2.61, 33.68], [-4.03, 1.48, 31.86], [-1.74, 1.49, 31.84], [-3.25, 5.8, 31.84], [-4.12, 4.64, 30.14], [-4.74, 0.35, 29.82], [-3.16, 2.71, 30.37], [-7.07, 0.46, 40.8], [-7.88, 2.54, 41.11], [-6.26, 4.81, 41.11], [-7.07, 3.67, 39.22], [-4.82, 3.65, 39.16], [-6.3, 1.56, 39.16], [-7.08, 0.46, 37.33], [-7.83, 2.62, 37.34], [-6.32, 4.74, 37.34], [-7.08, 3.68, 35.52], [-4.81, 3.67, 35.52], [-6.32, 1.54, 35.52], [-7.08, 0.46, 33.69], [-7.85, 2.6, 33.68], [-6.31, 4.76, 33.7], [-7.1, 3.7, 31.86], [-4.84, 3.61, 31.93], [-6.25, 1.55, 31.87], [-6.99, 0.57, 30.05], [-7.98, 2.44, 30.41], [-6.37, 4.83, 30.01], [-1.01, 2.6, 40.8], [-1.82, 4.68, 41.11], [-0.2, 0.53, 41.11], [-1.01, 5.82, 39.22], [-7.85, 5.79, 39.16], [-0.24, 3.7, 39.16], [-1.02, 2.61, 37.33], [-1.77, 4.76, 37.34], [-0.26, 0.46, 37.34], [-1.02, 5.82, 35.52], [-7.84, 5.81, 35.52], [-0.26, 3.69, 35.52], [-1.02, 2.61, 33.71], [-1.76, 4.77, 33.66], [-0.26, 0.46, 33.66], [-1.0, 5.84, 31.79], [-7.84, 5.89, 31.8], [-0.28, 3.75, 31.85], [-1.03, 2.66, 30.1], [-1.88, 4.82, 29.57], [-0.18, 0.5, 29.82]], "relaxed_positions_A": [[-2.28, 3.21, 7.06], [-4.55, 1.53, 7.21], [-2.27, 0.04, 6.89], [-4.55, 6.43, 9.27], [-2.27, 4.82, 9.26], [-4.55, 3.23, 9.29], [-2.27, 3.21, 11.57], [-4.54, 1.61, 11.57], [-2.27, 0.0, 11.57], [-4.54, 0.0, 13.84], [-2.27, 4.82, 13.84], [-4.54, 3.21, 13.84], [-2.27, 3.21, 16.12], [-4.54, 1.61, 16.12], [-2.27, 0.0, 16.12], [-4.54, 0.0, 18.39], [-2.27, 4.82, 18.39], [-4.54, 3.21, 18.39], [-2.27, 3.21, 20.66], [-4.54, 1.61, 20.66], [-2.27, 0.0, 20.66], [-4.54, -0.01, 22.94], [-2.27, 4.81, 22.97], [-4.53, 3.2, 22.94], [-2.28, 3.22, 25.28], [-4.54, 1.59, 25.18], [-2.25, -0.0, 25.26], [-4.62, 6.35, 27.43], [-2.26, 4.59, 27.89], [-4.61, 3.09, 27.5], [-6.82, 3.21, 7.06], [-0.0, 1.53, 7.21], [-6.82, 0.04, 6.89], [-0.0, 6.43, 9.27], [-6.82, 4.82, 9.26], [-0.0, 3.23, 9.29], [-6.82, 3.21, 11.57], [0.0, 1.61, 11.57], [-6.82, 0.0, 11.57], [0.0, 0.0, 13.84], [-6.82, 4.82, 13.84], [0.0, 3.21, 13.84], [-6.82, 3.21, 16.12], [0.0, 1.61, 16.12], [-6.82, 0.0, 16.12], [0.0, 0.0, 18.39], [-6.82, 4.82, 18.39], [0.0, 3.21, 18.39], [-6.82, 3.21, 20.66], [0.0, 1.61, 20.66], [-6.82, 0.0, 20.66], [-0.01, 6.4, 22.92], [-6.81, 4.82, 22.92], [-0.01, 3.19, 22.95], [-6.78, 3.31, 25.22], [-0.02, 1.55, 25.18], [-6.86, 0.07, 25.17], [-0.04, 6.17, 27.62], [-6.76, 4.66, 28.43], [-8.94, 3.02, 27.39], [-4.03, 4.75, 40.74], [-4.84, 0.39, 41.05], [-3.22, 2.67, 41.05], [-4.03, 1.53, 39.16], [-1.78, 1.51, 39.1], [-3.26, 5.85, 39.1], [-4.04, 4.75, 37.27], [-4.79, 0.47, 37.28], [-3.28, 2.6, 37.28], [-4.04, 1.54, 35.46], [-1.77, 1.53, 35.46], [-3.27, 5.83, 35.45], [-4.03, 4.75, 33.64], [-4.81, 0.45, 33.68], [-3.28, 2.61, 33.65], [-4.02, 1.5, 31.86], [-1.77, 1.5, 31.81], [-3.24, 5.83, 31.78], [-4.12, 4.62, 30.15], [-4.75, 0.35, 29.82], [-3.21, 2.65, 30.26], [-7.06, 0.46, 40.74], [-7.87, 2.54, 41.05], [-6.25, 4.81, 41.05], [-7.06, 3.67, 39.16], [-4.81, 3.65, 39.1], [-6.29, 1.56, 39.1], [-7.07, 0.46, 37.27], [-7.82, 2.62, 37.28], [-6.31, 4.74, 37.28], [-7.07, 3.68, 35.46], [-4.8, 3.67, 35.46], [-6.3, 1.54, 35.45], [-7.06, 0.45, 33.65], [-7.84, 2.59, 33.65], [-6.3, 4.76, 33.68], [-7.12, 3.71, 31.86], [-4.86, 3.59, 31.9], [-6.24, 1.59, 31.86], [-7.02, 0.55, 30.12], [-7.95, 2.49, 30.32], [-6.38, 4.79, 29.99], [-1.0, 2.6, 40.74], [-1.81, 4.68, 41.05], [-0.19, 0.53, 41.05], [-1.0, 5.82, 39.16], [-7.84, 5.79, 39.1], [-0.23, 3.7, 39.1], [-1.01, 2.61, 37.27], [-1.76, 4.76, 37.28], [-0.25, 0.46, 37.28], [-1.01, 5.82, 35.46], [-7.83, 5.81, 35.46], [-0.24, 3.69, 35.45], [-1.02, 2.62, 33.65], [-1.77, 4.76, 33.62], [-0.25, 0.47, 33.62], [-1.0, 5.86, 31.83], [-7.85, 5.84, 31.79], [-0.28, 3.76, 31.8], [-1.05, 2.67, 30.1], [-1.85, 4.83, 29.45], [-0.21, 0.5, 29.84]], "largest_force_eV_per_A": 0.034}, "run_times": ["structure search with the learned potential PET-MAD and D3 (123 atoms): 190 s on 16 vCPUs (AMD EPYC).", "r²SCAN+rVV10 potentials and edges of a bulk crystal in our DFT code (3 atoms): 10 s on 16 vCPUs (AMD EPYC).", "HSE06 band edges of a bulk crystal in our DFT code (3 atoms): 12 s on 16 vCPUs (AMD EPYC).", "r²SCAN+rVV10 relaxation of a slab in our DFT code, 3 runs (60 to 123 atoms): 69 to 392 s each on 16 vCPUs (AMD EPYC).", "r²SCAN+rVV10 single point of a slab in our DFT code, 3 runs (60 to 123 atoms): 59 to 321 s each on 16 vCPUs (AMD EPYC, Intel Xeon)."]}